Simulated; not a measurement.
{"formula": "AgRhF4", "space_group": "P2_1/c", "property": "quasiparticle band gap", "method": {"name": "G₀W₀ from r²SCAN with the DFT code's correction for the incomplete basis, without phonons or spin–orbit coupling, but for the values that name the coupling", "program": "The DFT code, with the basis correction from", "known_error": "In our tests on 13 compounds of Ru, Pd, Os, Ir or Pt, G₀W₀ from r²SCAN with the basis correction and the self-energy's diagonal alone missed 8 measured band gaps by 0.1 eV on average (by 13% in the median) and by 0.3 at worst, and was too wide in 5 and too narrow in 3. It lay from 0.12 eV below to 0.54 eV above the 5 measured optical gaps, which excitons can lower, and differed from them by 10% in the median. Spin–orbit coupling was included in those tests. No compound of Rh was in those tests. No compound in those tests contains F, or has a measured gap over 2 eV, so the error may be larger here."}, "notes": ["For the gap with spin–orbit coupling, each band edge is moved as the coupling moves it in r²SCAN.", "Excitons absorb light below this gap: in our calculations on halides by 0.1 eV in a network with a narrow gap, as in PbI₂, and by 0.5 to 2.3 eV where the gap is wide or the complexes are separate, as in NaCl, LiF and Cs₂TiBr₆.", "Coordinates of k are in the reciprocal axes of the conventional cell."], "caution": "Some of these results are doubtful; see the notes after them.", "structure": {"cell": {"a": 6.086, "b": 4.974, "c": 5.222, "beta": 95.63}, "sites": [["Ag", "2a", 0, 0, 0], ["Rh", "2d", 0.5, 0, 0.5], ["F", "4e", 0.1963, 0.1244, 0.4009], ["F", "4e", 0.3928, 0.6674, 0.3118]], "relaxed_in": "r²SCAN", "starting_structure": "a guess, made by putting other elements into another crystal's structure, and relaxing or resizing it with learned potentials"}, "values": {"band_gap_eV": 2.72, "gap_type": "indirect, but nearly direct", "valence_top_at": "Γ", "conduction_bottom_at": "zone-boundary point k = (0.5, 0, 0)", "least_direct_gap_eV": 2.74, "least_direct_gap_at": "Γ", "numerical_error_eV": 0.25, "quasiparticle_weight_at_valence_top": 0.7, "quasiparticle_weight_at_conduction_bottom": 0.69, "gap_between_the_same_states_in_r²SCAN_eV": 0.84, "gap_between_the_same_states_with_bare_exchange_eV": 12.4, "band_gap_with_spin_orbit_eV": 2.72, "least_direct_gap_with_spin_orbit_eV": 2.73}, "ground_state": {"method": "r²SCAN", "program": "dft", "energy_above_hull_meV_per_atom": 4, "band_gap_eV": 0.84, "magnetic_order": "none"}, "notes_on_the_results": {"notes": ["Other k-points, in another valley or along a flat band, lie so near an edge in energy that whether the gap is direct is too close to tell. Taken at face value, the conduction band is 0.01 eV higher at Γ than at the zone-boundary point k = (0.5, 0, 0).", "On 64 k-points, with the screening and the empty bands cut off at 100 eV, G₀W₀'s gap is an unconverged 2.57 eV between the final edge states. Extrapolating the mesh, from 32 and 64 points, changes that by 0.00 eV. The DFT code's own correction for the incomplete basis, taken from two further runs on that finer mesh, one without it and one with it and with the program's own choice of bands and screening cutoff, changes it by +0.16 eV. The numerical error is about ±0.25 eV, mostly from the basis. The basis's share of that error isn't measured for this crystal, but is taken as 40% of the correction, and at least 0.25 eV.", "G₀W₀ more than doubles r²SCAN's gap, so it depends more than usual on that start. In our tests on 14 such crystals (with an extrapolated basis), a start from HSE06 gave 0.1 to 1.3 eV more, with a median of 0.45.", "The compact d levels of Ag and Rh converge very slowly with the basis in GW, so where they form a band edge, the gap rests on the DFT code's correction for that basis, and may be off by a few tenths of an eV. Its accuracy isn't established for Rh, where the error may be larger.", "Spin–orbit coupling changes r²SCAN's gap by under 0.02 eV.", "As is usual, this G₀W₀ takes only the self-energy's diagonal, and linearises the quasiparticle equation. The weights Z are from the runs without the basis correction.", "The DFT code gives the quasiparticle levels and their correction for the basis, and our own scripts extrapolate them in k-points and interpolate them onto a denser mesh of k-points."]}, "run_times": {"this_property": ["G₀W₀@r²SCAN quasiparticle energies with their ground state (12 atoms, 32 k-points, 421 bands, 100 eV screening cutoff): 25 s on 4 vCPUs (AMD EPYC).", "G₀W₀@r²SCAN quasiparticle energies with their ground state (12 atoms, 64 k-points, 421 bands, 100 eV screening cutoff): 32 s on 16 vCPUs (AMD EPYC).", "r²SCAN single point with band energies (12 atoms, 150 k-points, bands at 19 k-points): 6 s on 4 vCPUs (AMD EPYC).", "G₀W₀@r²SCAN quasiparticle energies without the basis correction, with their ground state (12 atoms, 64 k-points, 421 bands, 100 eV screening cutoff): 5.5 min on 4 vCPUs (Intel Xeon).", "G₀W₀@r²SCAN quasiparticle energies with the basis correction, with their ground state (12 atoms, 64 k-points, 293 bands, 100 eV screening cutoff): 6.9 min on 4 vCPUs (Intel Xeon).", "r²SCAN+SOC single point with band energies (12 atoms, 90 k-points, with a search for the band edges over many further k-points): 15 s on 16 vCPUs (Intel Xeon).", "Together these used 65 vCPU-minutes."]}}